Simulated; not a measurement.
{"reaction": "MoF6 + GeH2 → Mo(GeH2F)F5", "what": "Insertion in the gas: GeH2 inserts into the Mo–F bond.", "about": "One reaction of two uncharged molecules in the gas. The first is a precursor for atomic layer or chemical vapour deposition, a fragment of one or the product of its earlier exchanges, and the other a co-reactant, etchant, by-product or radical that it may meet. Such reactions run where doses overlap, and are only analogues of those on a surface. The reaction was listed by rule, so the same pair may react faster in another way, and its molecules may never have been made. Each is taken as a monomer, though some, such as BH3 and many of Al's, dimerise. Formulas show which atoms are joined, and no multiple bonds.", "method": {"program": "PySCF 2.15.1, in Gaussian basis sets with density fitting. Elements beyond Kr have scalar-relativistic core potentials, and lighter ones no relativity.", "search": "The learned potential OrbMol-v2 searched each molecule's shapes, conformers and spins. It sought the path from random guesses with the bonds half made, and by drawing the free molecules together, and followed each saddle down on both sides. Isomers of one complex are taken to interconvert freely.", "structures": "The lowest few forms of each molecule and the lowest path's saddles were relaxed in ωB97X-D3(BJ), in def2-TZVP with def2-SVP on C and H. So were that path's intermediates, and the reactants' complex and the deepest one where the potential binds them by over 34 kJ/mol, in one whole spin. That functional also gave the harmonic vibrations (by finite differences), the dipoles, the Mayer bond orders and the Hirshfeld charges, whose free atoms are spherical, spin-restricted Hartree–Fock ones."}, "no_result": "No minimum was found in which Mo(GeH2F)F5 stays as it's written. In ωB97X-D3(BJ) the lowest of its 3 starts relaxed to a form in which a new F–Ge bond has formed. So no path was sought.", "run_times": ["search over shapes, conformers and spins, with the learned potential OrbMol-v2, 3 runs (3 to 10 atoms): 9 to 48 s each on 4 vCPUs (AMD EPYC, Intel Xeon).", "ωB97X-D3(BJ) relaxations and vibrations, and single points in four functionals, in PySCF, 2 runs (7 to 10 atoms): 222 to 1,973 s each on 8 vCPUs (AMD EPYC, Intel Xeon).", "ωB97X-D3(BJ) relaxations and vibrations, and single points in four functionals, in PySCF (3 atoms): 19 s on 4 vCPUs (AMD EPYC)."]}